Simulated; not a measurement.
{"material": "Immm Nb₃B₄(001) on Pmc2₁ AlInN₂(010) [wurtzite (10-10)]", "family": "metals on semiconductors and insulators", "design": {"substrate": "AlInN2", "film": "Nb3B4", "fit": 1}, "method": "One abrupt interface between two stoichiometric slabs in vacuum, at 0 K, with the film strained to the substrate. Indices are on the axes of each space group's standard setting. Each crystal was relaxed beforehand in r²SCAN+rVV10 in VASP. The learned potential PET-MAD ranked its faces and endings, and with D3 chose the arrangement, and but for magnetic metals and some other magnets set the film's thinning and inner displacements and each slab's far face, which DFT holds as they are. r²SCAN+rVV10 in our DFT code (PAW, 480 eV, dipole correction) relaxed up to 6 Å on each side of the interface, and the same atoms of each slab alone, for up to three pairs of endings. The values are those of the pair with the highest work of separation less the cost of its two cuts, which is the potential's less what the bare slabs gain in DFT. Band edges are those of the unstrained bulk crystals in HSE06, plus any spin–orbit shift from r²SCAN in VASP, lined up by the atoms' potentials in each slab's middle, and followed to the interface along any field there.", "check_against_measurements": {"summary": "The barriers were compared with published measurements on 249 pairs, whatever face was measured and with a pair's two barriers related by its measured gap, and were 0.45 eV off for electrons and 0.53 for holes (root mean square), with the largest misses on wide gaps. Their differences between two substrates under one metal beat predicting none, though for electrons only narrowly without the gaps of over 5 eV, but those between two metals on one substrate didn't: they were 0.44 eV off against 0.38, though 70% of those measured at 0.2 eV or more had the right sign. The works were compared with those of 62 pairs, mostly from liquid drops on ceramics or glass and then raised by 28% (the median by which the solid metals' calculated surface energies exceed their liquids' measured surface tensions), and were 0.76 J/m² too high on average, most of all on nitrides, SiC and diamond, and their differences were worse than predicting none (1.04 against 0.54 J/m²). The dipole is unchecked. Where two metals' barriers were calculated to differ by 0.65 eV or more, the measured difference was typically a third of that, so a ranking of metals is the calculation's, and may not hold in real contacts. The 25 electron barriers that were calculated at 0.6 eV or less, with 1.5 eV or more for holes, were 0.5 eV too low on average. About a fifth of the library was added after this comparison: most of its magnets, ordered alloys and semimetals, every crystal of over 24 atoms, and those with Pr, Nd or a noble gas. Eleven electron barriers with those metals, seven of them Cr's, were then 0.77 eV off, or 0.43 without Cr on BN, which was 2.2 eV too low. Three more were stopped unfinished.", "properties": {"electron barrier": {"bar": "missed, with an error in a change of substrate of 0.63 eV, against a bar of 0.40 and 1.31 for predicting no change", "least_change_taken_as_resolved": "0.65 eV"}, "hole barrier": {"bar": "missed, with an error in a change of substrate of 0.80 eV, against a bar of 0.40 and 1.71 for predicting no change", "least_change_taken_as_resolved": "0.8 eV"}}, "failed": {"a barrier's change between two metals on one substrate": "an error of 0.44 eV, against a bar of 0.40 and 0.38 for predicting no change", "work of separation": "an error in a change of 1.04 J/m², against a bar of 0.45 and 0.54 for predicting no change"}}, "known_limit": "Against measurements of liquid metals on crystals with a gap, this method's works of separation did worse than predicting no change. They are those of ideal, clean faces, and can be many times the measured ones, above all on diamond, SiC and nitrides.", "warnings": ["Under this face, AlInN₂'s ordered cell has planes with unlike shares of In and Al, where a random alloy's are alike. So its bare levels and the values belong to this ordering and ending, and needn't be the alloy's.", "AlInN₂ is a small ordered cell, which stands for a crystal whose mixed atoms are usually disordered. Its gap and band edges may differ from a random one's by a few tenths of an eV.", "Nothing tests how far the two crystals would react in time, or whether this interface could be grown. Other faces, endings or oxygen contents can give very different values."], "substrate": {"formula": "AlInN2", "space_group": "Pmc2_1", "lattice_lengths_A": [3.288, 5.762, 5.368], "face": "(010)", "cells_in_the_ending": 1, "outer_planes_before_relaxing": "InN, AlN at 1.0 Å, AlN at 2.7 Å", "on_the_relaxed_bare_face": "each element's outermost atom lies at a depth of 0.0 Å for N, 0.1 Å for In and 0.8 Å for Al", "hse06_gap_eV": 2.51, "r2scan_rvv10_gap_without_spin_orbit_coupling_eV": 1.75, "spin_orbit_coupling_included": true, "bare_ionisation_energy_eV": 6.04, "bare_electron_affinity_eV": 3.53}, "film": {"formula": "Nb3B4", "space_group": "Immm", "lattice_lengths_A": [3.141, 3.298, 14.069], "face": "(001)", "cells_in_the_ending": 1, "outer_planes_before_relaxing": "Nb, B at 0.7 Å, B at 1.7 Å, Nb at 2.6 Å", "on_the_relaxed_bare_face": "each element's outermost atom lies at a depth of 0.0 Å for Nb and 0.7 Å for B", "note": "The lattice lengths are the unstrained crystal's, and the bare levels the strained film's.", "bare_work_function_eV": 4.0}, "fit": "5 cells of Nb₃B₄(001) on 3 of AlInN₂(010), with [010] along [100], in 53.0 Å² and 166 atoms; the film is strained by +2.5% and −0.3% in the plane and −0.3% along its normal", "values": {"electron_barrier_eV": 0.59, "hole_barrier_eV": 1.92, "work_of_separation_J_per_m2": 3.1, "shortest_distance_across_A": 2.12, "interface_dipole_eV": -0.13}, "standard_errors": {}, "definitions": {"electron_barrier_eV": "The substrate's conduction edge less the Fermi level.", "hole_barrier_eV": "The Fermi level less the substrate's valence edge.", "work_of_separation_J_per_m2": "The energy to part the interface into two relaxed slabs, with the film still strained.", "shortest_distance_across_A": "The shortest distance between an atom of the substrate and one of the film.", "interface_dipole_eV": "How far joining raises the film's levels against the substrate's, from where a common vacuum level puts them."}, "search": ["the learned potential PET-MAD, with D3's dispersion, relaxed 32 placings, and has a work of separation of 3.11 J/m² for this one", "AlInN₂ ends, before relaxing and in one cell of its face, in InN, AlN at 1.0 Å, AlN at 2.7 Å", "Nb₃B₄ ends, before relaxing and in one cell of its face, in Nb, B at 0.7 Å, B at 1.7 Å, Nb at 2.6 Å", "AlInN₂'s indices are on its ordered cell's axes, and its (010) is the (10-10) face of its parent wurtzite"], "other_endings": [], "bonding": "shortest distance across 2.12 Å (Nb–N, the film's atom first); contacts within 1.17 times their covalent radii and 0.7 Å of both atoms' shortest: Nb–N 7.6 per nm² at 2.12–2.58 Å, Nb–In 5.7 per nm² at 2.66–2.85 Å", "structure": {"cell_A": [[3.288, 0.0, 0.0], [0.0, 16.105, 0.0], [0.0, 0.0, 50.4]], "symbols": "In N Al N N Al N In In N Al N N Al N In In N Al N N Al N In In N Al N N Al N In In N Al N N Al N In In N Al N N Al N In In N Al N N Al N In In N Al N N Al N In In N Al N N Al N In In N Al N N Al N In In N Al N N Al N In In N Al N N Al N In Nb B B Nb B B Nb Nb B B Nb B B Nb Nb B B Nb B B Nb Nb B B Nb B B Nb Nb B B Nb B B Nb Nb B B Nb B B Nb Nb B B Nb B B Nb Nb B B Nb B B Nb Nb B B Nb B B Nb Nb B B Nb B B Nb", "substrate_atoms": 96, "positions_from_the_learned_potential_A": [[3.29, 5.17, 7.7], [3.29, 3.13, 7.55], [1.64, 2.66, 8.33], [1.64, 0.78, 8.57], [1.64, 3.48, 10.09], [1.64, 5.35, 10.31], [3.29, 0.51, 11.12], [3.29, 2.69, 11.19], [0.0, 5.36, 13.22], [0.0, 3.18, 13.3], [1.64, 2.67, 14.16], [1.64, 0.8, 14.31], [1.64, 3.48, 15.86], [1.64, 5.36, 16.01], [0.0, 0.5, 16.87], [0.0, 2.68, 16.95], [0.0, 5.36, 18.98], [0.0, 3.18, 19.06], [1.64, 2.67, 19.92], [1.64, 0.8, 20.08], [1.64, 3.48, 21.62], [1.64, 5.36, 21.77], [0.0, 0.5, 22.64], [0.0, 2.68, 22.72], [0.0, 5.35, 24.72], [0.0, 3.16, 24.78], [1.65, 2.65, 25.63], [1.65, 0.81, 26.01], [1.65, 3.6, 27.18], [1.65, 5.43, 27.47], [0.01, 0.32, 28.87], [0.0, 3.11, 28.39], [3.29, 10.54, 7.7], [3.29, 8.5, 7.55], [1.64, 8.03, 8.33], [1.64, 6.15, 8.57], [1.64, 8.84, 10.09], [1.64, 10.71, 10.31], [3.29, 5.88, 11.12], [3.29, 8.06, 11.19], [0.0, 10.73, 13.22], [0.0, 8.55, 13.3], [1.64, 8.04, 14.16], [1.64, 6.16, 14.31], [1.64, 8.85, 15.86], [1.64, 10.73, 16.01], [0.0, 5.87, 16.87], [0.0, 8.05, 16.95], [0.0, 10.73, 18.98], [0.0, 8.55, 19.06], [1.64, 8.04, 19.92], [1.64, 6.16, 20.08], [1.64, 8.85, 21.62], [1.64, 10.73, 21.77], [0.0, 5.87, 22.64], [0.0, 8.05, 22.72], [0.0, 10.78, 24.75], [0.0, 8.6, 24.77], [1.65, 8.09, 25.58], [1.64, 6.22, 25.8], [1.64, 8.9, 27.25], [1.65, 10.75, 27.59], [0.0, 5.72, 28.47], [3.28, 8.09, 28.36], [3.29, 15.91, 7.7], [3.29, 13.87, 7.55], [1.64, 13.4, 8.33], [1.64, 11.52, 8.57], [1.64, 14.21, 10.09], [1.64, 16.08, 10.31], [3.29, 11.25, 11.12], [3.29, 13.43, 11.19], [0.0, 16.1, 13.22], [0.0, 13.92, 13.3], [1.64, 13.41, 14.16], [1.64, 11.53, 14.31], [1.64, 14.22, 15.86], [1.64, 16.09, 16.01], [0.0, 11.24, 16.87], [0.0, 13.42, 16.95], [0.0, 16.1, 18.98], [0.0, 13.92, 19.06], [1.64, 13.41, 19.92], [1.64, 11.53, 20.08], [1.64, 14.22, 21.62], [1.64, 16.09, 21.77], [0.0, 11.24, 22.64], [0.0, 13.42, 22.72], [0.0, 0.02, 24.82], [0.0, 13.94, 24.8], [1.65, 13.44, 25.64], [1.65, 11.57, 25.89], [1.65, 14.28, 27.3], [1.65, 0.02, 27.78], [0.0, 11.24, 28.56], [0.0, 13.55, 28.41], [1.65, 10.11, 42.85], [0.01, 11.72, 42.16], [0.01, 10.11, 41.22], [1.65, 11.72, 40.33], [0.01, 13.34, 39.43], [0.01, 11.72, 38.47], [1.65, 13.34, 37.75], [0.01, 11.73, 35.92], [1.65, 10.12, 35.21], [1.65, 11.74, 34.24], [0.01, 10.16, 33.38], [1.65, 11.76, 32.41], [1.65, 13.34, 31.5], [0.01, 11.69, 30.6], [1.65, 13.33, 42.85], [0.01, 14.94, 42.16], [0.01, 13.34, 41.22], [1.65, 14.94, 40.33], [0.01, 0.45, 39.43], [0.01, 14.95, 38.47], [1.65, 0.45, 37.75], [0.01, 14.95, 35.92], [1.65, 13.34, 35.2], [1.65, 14.94, 34.25], [0.01, 13.34, 33.32], [1.65, 14.93, 32.43], [1.65, 0.44, 31.62], [0.01, 15.09, 30.74], [1.65, 0.45, 42.85], [0.01, 2.06, 42.16], [0.01, 0.45, 41.22], [1.65, 2.06, 40.33], [0.01, 3.67, 39.43], [0.01, 2.06, 38.47], [1.65, 3.67, 37.75], [0.01, 2.06, 35.92], [1.65, 0.45, 35.21], [1.65, 2.07, 34.24], [0.01, 0.44, 33.37], [1.65, 2.06, 32.43], [1.65, 3.66, 31.47], [0.01, 1.89, 30.77], [1.65, 3.67, 42.85], [0.01, 5.28, 42.16], [0.01, 3.67, 41.22], [1.65, 5.28, 40.33], [0.01, 6.89, 39.43], [0.01, 5.28, 38.47], [1.65, 6.89, 37.75], [0.01, 5.28, 35.92], [1.65, 3.67, 35.19], [1.65, 5.27, 34.23], [0.01, 3.68, 33.3], [1.65, 5.26, 32.38], [1.65, 6.86, 31.52], [0.01, 5.33, 30.57], [1.65, 6.89, 42.85], [0.01, 8.5, 42.16], [0.01, 6.89, 41.22], [1.65, 8.5, 40.33], [0.01, 10.11, 39.43], [0.01, 8.5, 38.47], [1.65, 10.11, 37.75], [0.01, 8.5, 35.92], [1.65, 6.88, 35.2], [1.65, 8.5, 34.28], [0.01, 6.86, 33.35], [1.66, 8.5, 32.53], [1.65, 10.17, 31.55], [0.01, 8.56, 31.0]], "relaxed_positions_A": [[3.29, 5.17, 7.7], [3.29, 3.13, 7.55], [1.64, 2.66, 8.33], [1.64, 0.78, 8.57], [1.64, 3.48, 10.09], [1.64, 5.35, 10.31], [3.29, 0.51, 11.12], [3.29, 2.69, 11.19], [0.0, 5.36, 13.22], [0.0, 3.18, 13.3], [1.64, 2.67, 14.16], [1.64, 0.8, 14.31], [1.64, 3.48, 15.86], [1.64, 5.36, 16.01], [0.0, 0.5, 16.87], [0.0, 2.68, 16.95], [0.0, 5.36, 18.98], [0.0, 3.18, 19.06], [1.64, 2.67, 19.92], [1.64, 0.8, 20.08], [1.64, 3.48, 21.62], [1.64, 5.36, 21.77], [0.0, 0.5, 22.64], [0.0, 2.68, 22.72], [-0.0, 5.34, 24.74], [0.0, 3.15, 24.78], [1.64, 2.64, 25.63], [1.65, 0.8, 26.02], [1.64, 3.59, 27.18], [1.64, 5.41, 27.5], [0.01, 0.25, 28.87], [-0.0, 3.05, 28.37], [3.29, 10.54, 7.7], [3.29, 8.5, 7.55], [1.64, 8.03, 8.33], [1.64, 6.15, 8.57], [1.64, 8.84, 10.09], [1.64, 10.71, 10.31], [3.29, 5.88, 11.12], [3.29, 8.06, 11.19], [0.0, 10.73, 13.22], [0.0, 8.55, 13.3], [1.64, 8.04, 14.16], [1.64, 6.16, 14.31], [1.64, 8.85, 15.86], [1.64, 10.73, 16.01], [0.0, 5.87, 16.87], [0.0, 8.05, 16.95], [0.0, 10.73, 18.98], [0.0, 8.55, 19.06], [1.64, 8.04, 19.92], [1.64, 6.16, 20.08], [1.64, 8.85, 21.62], [1.64, 10.73, 21.77], [0.0, 5.87, 22.64], [0.0, 8.05, 22.72], [0.0, 10.76, 24.78], [-0.0, 8.59, 24.77], [1.64, 8.08, 25.59], [1.64, 6.21, 25.81], [1.64, 8.88, 27.24], [1.64, 10.71, 27.64], [0.0, 5.71, 28.49], [3.28, 8.05, 28.35], [3.29, 15.91, 7.7], [3.29, 13.87, 7.55], [1.64, 13.4, 8.33], [1.64, 11.52, 8.57], [1.64, 14.21, 10.09], [1.64, 16.08, 10.31], [3.29, 11.25, 11.12], [3.29, 13.43, 11.19], [0.0, 16.1, 13.22], [0.0, 13.92, 13.3], [1.64, 13.41, 14.16], [1.64, 11.53, 14.31], [1.64, 14.22, 15.86], [1.64, 16.09, 16.01], [0.0, 11.24, 16.87], [0.0, 13.42, 16.95], [0.0, 16.1, 18.98], [0.0, 13.92, 19.06], [1.64, 13.41, 19.92], [1.64, 11.53, 20.08], [1.64, 14.22, 21.62], [1.64, 16.09, 21.77], [0.0, 11.24, 22.64], [0.0, 13.42, 22.72], [0.0, 0.0, 24.82], [0.0, 13.92, 24.81], [1.65, 13.42, 25.66], [1.65, 11.55, 25.92], [1.65, 14.26, 27.31], [1.65, -0.02, 27.79], [0.0, 11.19, 28.62], [0.0, 13.49, 28.42], [1.65, 10.16, 42.9], [0.01, 11.77, 42.21], [0.01, 10.17, 41.26], [1.65, 11.77, 40.37], [0.01, 13.39, 39.47], [0.01, 11.77, 38.52], [1.65, 13.39, 37.79], [0.01, 11.78, 35.97], [1.66, 10.17, 35.25], [1.65, 11.79, 34.28], [0.01, 10.2, 33.41], [1.65, 11.81, 32.43], [1.65, 13.4, 31.53], [0.01, 11.73, 30.67], [1.65, 13.38, 42.9], [0.01, 14.99, 42.21], [0.01, 13.39, 41.26], [1.65, 15.0, 40.37], [0.01, 0.5, 39.47], [0.01, 15.0, 38.52], [1.65, 0.5, 37.79], [0.01, 15.0, 35.97], [1.65, 13.39, 35.23], [1.65, 15.0, 34.28], [0.01, 13.39, 33.34], [1.65, 14.98, 32.45], [1.65, 0.49, 31.63], [0.01, 15.16, 30.73], [1.65, 0.5, 42.9], [0.01, 2.11, 42.21], [0.01, 0.5, 41.26], [1.65, 2.11, 40.37], [0.01, 3.72, 39.47], [0.01, 2.11, 38.52], [1.65, 3.72, 37.79], [0.01, 2.11, 35.97], [1.65, 0.5, 35.24], [1.65, 2.11, 34.27], [0.01, 0.49, 33.39], [1.65, 2.13, 32.45], [1.65, 3.73, 31.49], [0.01, 1.96, 30.79], [1.65, 3.72, 42.9], [0.01, 5.33, 42.21], [0.01, 3.72, 41.26], [1.65, 5.33, 40.37], [0.01, 6.94, 39.47], [0.01, 5.33, 38.52], [1.65, 6.94, 37.79], [0.01, 5.33, 35.97], [1.65, 3.72, 35.22], [1.65, 5.32, 34.26], [0.01, 3.73, 33.33], [1.65, 5.32, 32.38], [1.65, 6.93, 31.54], [0.01, 5.38, 30.58], [1.65, 6.94, 42.9], [0.01, 8.55, 42.21], [0.01, 6.94, 41.26], [1.65, 8.55, 40.37], [0.01, 10.16, 39.47], [0.01, 8.55, 38.52], [1.65, 10.17, 37.79], [0.01, 8.56, 35.97], [1.66, 6.93, 35.23], [1.66, 8.55, 34.29], [0.01, 6.92, 33.38], [1.66, 8.55, 32.52], [1.66, 10.22, 31.59], [0.01, 8.63, 30.97]], "largest_force_eV_per_A": 0.057}, "run_times": ["structure search with the learned potential PET-MAD and D3 (166 atoms): 346 s on 16 vCPUs (AMD EPYC).", "r²SCAN+rVV10 potentials and edges of a bulk crystal in our DFT code (8 atoms): 5 s on 16 vCPUs (AMD EPYC).", "HSE06 band edges of a bulk crystal in our DFT code (8 atoms): 9 s on 16 vCPUs (AMD EPYC).", "r²SCAN+rVV10 relaxation of a slab in our DFT code, 3 runs (70 to 166 atoms): 133 to 660 s each on 16 vCPUs (Intel Xeon).", "r²SCAN+rVV10 single point of a slab in our DFT code, 3 runs (70 to 166 atoms): 75 to 328 s each on 16 vCPUs (Intel Xeon)."]}